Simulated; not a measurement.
{"formula": "GeNb2O6", "space_group": "Cc", "property": "Raman spectrum", "method": {"name": "harmonic modes at Γ, from force constants, Born charges and Raman tensors by perturbation theory in r²SCAN, with Placzek's formula for a powder's areas at 532 nm and 300 K, off resonance", "program": "The DFT code, with our own scripts for the modes, their symmetries and their areas", "known_error": "In our tests on 40 insulators, half of 110 measured Raman lines were met within 1.4%, and nine in ten within 7%; the line of largest area was the one that is measured strongest in 8 of 10 crystals (whose spectra we took from memory), and no efficiency was set against a measured one."}, "notes": ["Strongest means of largest area. Widths aren't calculated, and a narrow line may stand taller.", "Only a few kinds of bond are examined in naming a mode's motion, so it may also stretch others.", "Stability away from Γ wasn't calculated.", "The remaining notes are on the crystal's structure and ground state.", "The gap in r²SCAN is typically 20 to 30% too narrow, by our tests."], "caution": "Some of these results are doubtful; see the notes after them.", "structure": {"cell": {"a": 16.862, "b": 4.876, "c": 5.574, "beta": 89.99}, "sites": [["Ge", "4a", 0, 0.1895, 0], ["Nb", "4a", 0.1627, 0.2457, 0.3805], ["Nb", "4a", 0.3255, 0.2567, 0.0232], ["O", "4a", 0.0599, 0.077, 0.2946], ["O", "4a", 0.1321, 0.4588, 0.6309], ["O", "4a", 0.2083, 0.0612, 0.0457], ["O", "4a", 0.2713, 0.4371, 0.3423], ["O", "4a", 0.3483, 0.0415, 0.7598], ["O", "4a", 0.4213, 0.4253, 0.0756]], "relaxed_in": "r²SCAN", "starting_structure": "a guess, made by putting other elements into another crystal's structure, and relaxing or resizing it with learned potentials"}, "values": {"lines_allowed_by_symmetry": 51, "strongest_line_cm-1": 839, "strongest_line_percent_of_area": 16, "strongest_line_efficiency_1e-9_per_cm_per_sr": 1300, "total_efficiency_1e-9_per_cm_per_sr": 8100, "lines": [{"frequency_cm-1": 86, "symmetry": "A′", "area_percent_of_strongest": 6, "kinetic_energy_and_motion": "Ge 66%, Nb 24%"}, {"frequency_cm-1": 104, "symmetry": "A′", "area_percent_of_strongest": 30, "kinetic_energy_and_motion": "Nb 61%, O 31%"}, {"frequency_cm-1": 115, "symmetry": "A″", "area_percent_of_strongest": 7, "kinetic_energy_and_motion": "Nb 49%, Ge 39%"}, {"frequency_cm-1": 124, "symmetry": "A″", "area_percent_of_strongest": 4, "kinetic_energy_and_motion": "Nb 51%, Ge 43%"}, {"frequency_cm-1": 134, "symmetry": "A′", "area_percent_of_strongest": 48, "kinetic_energy_and_motion": "O 50%, Ge 31%, Nb 20%"}, {"frequency_cm-1": 137, "symmetry": "A″", "area_percent_of_strongest": 11, "kinetic_energy_and_motion": "Ge 46%, Nb 40%"}, {"frequency_cm-1": 142, "symmetry": "A″", "area_percent_of_strongest": 2, "kinetic_energy_and_motion": "Nb 48%, Ge 43%"}, {"frequency_cm-1": 158, "symmetry": "A′", "area_percent_of_strongest": 25, "kinetic_energy_and_motion": "O 55%, Ge 28%, Nb 17%"}, {"frequency_cm-1": 166, "symmetry": "A′", "area_percent_of_strongest": 22, "kinetic_energy_and_motion": "O 55%, Ge 26%, Nb 19%"}, {"frequency_cm-1": 184, "symmetry": "A″", "area_percent_of_strongest": 3, "kinetic_energy_and_motion": "O 48%, Nb 36%, Ge 16%"}, {"frequency_cm-1": 192, "symmetry": "A′", "area_percent_of_strongest": 14, "kinetic_energy_and_motion": "O 66%, Nb 30%"}, {"frequency_cm-1": 197, "symmetry": "A″", "area_percent_of_strongest": 3, "kinetic_energy_and_motion": "O 69%, Nb 24%"}, {"frequency_cm-1": 210, "symmetry": "A′", "area_percent_of_strongest": 5, "kinetic_energy_and_motion": "O 40%, Nb 37%, Ge 23%"}, {"frequency_cm-1": 216, "symmetry": "A′", "area_percent_of_strongest": 2, "kinetic_energy_and_motion": "O 75%"}, {"frequency_cm-1": 217, "symmetry": "A″", "area_percent_of_strongest": 3, "kinetic_energy_and_motion": "O 37%, Ge 34%, Nb 29%"}, {"frequency_cm-1": 231, "symmetry": "A″", "area_percent_of_strongest": 17, "kinetic_energy_and_motion": "O 77%"}, {"frequency_cm-1": 241, "symmetry": "A′", "area_percent_of_strongest": 6, "kinetic_energy_and_motion": "Nb 51%, O 48%"}, {"frequency_cm-1": 253, "symmetry": "A′", "area_percent_of_strongest": 12, "kinetic_energy_and_motion": "O 96%"}, {"frequency_cm-1": 254, "symmetry": "A″", "area_percent_of_strongest": 12, "kinetic_energy_and_motion": "O 67%, Nb 26%"}, {"frequency_cm-1": 266, "symmetry": "A″", "area_percent_of_strongest": 8, "kinetic_energy_and_motion": "O 61%, Nb 38%"}, {"frequency_cm-1": 274, "symmetry": "A′", "area_percent_of_strongest": 7, "kinetic_energy_and_motion": "O 77%, Nb 18%"}, {"frequency_cm-1": 274, "symmetry": "A″", "area_percent_of_strongest": 4, "kinetic_energy_and_motion": "O 65%, Nb 33%"}, {"frequency_cm-1": 297, "symmetry": "A′", "area_percent_of_strongest": 8, "kinetic_energy_and_motion": "O 52%, Nb 36%"}, {"frequency_cm-1": 305, "symmetry": "A′", "area_percent_of_strongest": 11, "kinetic_energy_and_motion": "O 69%, Nb 26%"}, {"frequency_cm-1": 315, "symmetry": "A″", "area_percent_of_strongest": 3, "kinetic_energy_and_motion": "O 63%, Nb 31%"}, {"frequency_cm-1": 331, "symmetry": "A′", "area_percent_of_strongest": 1, "kinetic_energy_and_motion": "O 63%, Nb 29%"}, {"frequency_cm-1": 339, "symmetry": "A″", "area_percent_of_strongest": "<1", "kinetic_energy_and_motion": "O 86%"}, {"frequency_cm-1": 344, "symmetry": "A″", "area_percent_of_strongest": 3, "kinetic_energy_and_motion": "O 80%"}, {"frequency_cm-1": 347, "symmetry": "A′", "area_percent_of_strongest": 2, "kinetic_energy_and_motion": "O 85%; stretches Ge–O"}, {"frequency_cm-1": 376, "symmetry": "A′", "area_percent_of_strongest": 6, "kinetic_energy_and_motion": "O 63%, Nb 23%"}, {"frequency_cm-1": 381, "symmetry": "A″", "area_percent_of_strongest": 4, "kinetic_energy_and_motion": "O 65%, Nb 35%"}, {"frequency_cm-1": 384, "symmetry": "A′", "area_percent_of_strongest": 14, "kinetic_energy_and_motion": "O 75%, Nb 22%"}, {"frequency_cm-1": 411, "symmetry": "A″", "area_percent_of_strongest": 3, "kinetic_energy_and_motion": "O 84%, Nb 16%"}, {"frequency_cm-1": 414, "symmetry": "A′", "area_percent_of_strongest": 6, "kinetic_energy_and_motion": "O 97%"}, {"frequency_cm-1": 417, "symmetry": "A″", "area_percent_of_strongest": 2, "kinetic_energy_and_motion": "O 98%"}, {"frequency_cm-1": 432, "symmetry": "A″", "area_percent_of_strongest": 4, "kinetic_energy_and_motion": "O 96%"}, {"frequency_cm-1": 436, "symmetry": "A″", "area_percent_of_strongest": 3, "kinetic_energy_and_motion": "O 94%"}, {"frequency_cm-1": 440, "symmetry": "A′", "area_percent_of_strongest": 4, "kinetic_energy_and_motion": "O 93%"}, {"frequency_cm-1": 468, "symmetry": "A″", "area_percent_of_strongest": 6, "kinetic_energy_and_motion": "O 89%; stretches Nb–O"}, {"frequency_cm-1": 473, "symmetry": "A″", "area_percent_of_strongest": 5, "kinetic_energy_and_motion": "O 86%; stretches Ge–O"}, {"frequency_cm-1": 485, "symmetry": "A′", "area_percent_of_strongest": 6, "kinetic_energy_and_motion": "O 90%; stretches Nb–O"}, {"frequency_cm-1": 544, "symmetry": "A″", "area_percent_of_strongest": 5, "kinetic_energy_and_motion": "O 92%; stretches Nb–O"}, {"frequency_cm-1": 564, "symmetry": "A″", "area_percent_of_strongest": 13, "kinetic_energy_and_motion": "O 92%; stretches Nb–O"}, {"frequency_cm-1": 572, "symmetry": "A′", "area_percent_of_strongest": 40, "kinetic_energy_and_motion": "O 94%; stretches Nb–O"}, {"frequency_cm-1": 635, "symmetry": "A′", "area_percent_of_strongest": 12, "kinetic_energy_and_motion": "O 90%; stretches Nb–O"}, {"frequency_cm-1": 693, "symmetry": "A″", "area_percent_of_strongest": 11, "kinetic_energy_and_motion": "O 88%; stretches Nb–O"}, {"frequency_cm-1": 695, "symmetry": "A′", "area_percent_of_strongest": 70, "kinetic_energy_and_motion": "O 95%; stretches Nb–O"}, {"frequency_cm-1": 715, "symmetry": "A′", "area_percent_of_strongest": 11, "kinetic_energy_and_motion": "O 86%; stretches Nb–O"}, {"frequency_cm-1": 839, "symmetry": "A′", "area_percent_of_strongest": 100, "kinetic_energy_and_motion": "O 90%; stretches Nb–O and Ge–O"}, {"frequency_cm-1": 880, "symmetry": "A″", "area_percent_of_strongest": 7, "kinetic_energy_and_motion": "O 98%; stretches Nb–O"}, {"frequency_cm-1": 910, "symmetry": "A″", "area_percent_of_strongest": 2, "kinetic_energy_and_motion": "O 97%; stretches Nb–O"}], "optical_modes_by_where_symmetry_allows_them": {"Raman and infrared": "25A′ + 26A″"}, "mean_electronic_permittivity": 5.85}, "ground_state": {"method": "r²SCAN", "program": "dft", "energy_above_hull_meV_per_atom": 17, "magnetic_order": "none"}, "notes_on_the_results": {"notes": ["The line at 695 cm⁻¹ is 70% as strong as the strongest, so the calculation's error could make them change places.", "In the vibration at 839 cm⁻¹, with the largest move of an atom taken as 0.1 Å, the first-order changes of length include −0.03 to +0.11 Å for Nb–O (1.81 to 2.07 Å long, and changing most at 1.84) and −0.10 to −0.01 Å for Ge–O (1.90 to 2.00 Å long, and changing most at 1.90).", "For the three strongest lines, the sites with at least 15% of the kinetic energy are: O6 (75%) in the A′ line at 839 cm⁻¹; O1 (42%), O4 (30%) and O3 (19%) in the A′ line at 695 cm⁻¹; Ge (31%) and O6 (19%) in the A′ line at 134 cm⁻¹. An element's sites are numbered in the structure's order.", "With a least direct gap of only 2.11 eV in r²SCAN, the Raman strengths are rough, and in our test a gap of 1.2 eV gave ZnO the wrong strongest line. They grow fast as a gap narrows, so any error in the gap shows in them, and a laser of 2.33 eV that is near the real gap, or above it, gives other strengths, by resonance.", "Polar modes are given at their transverse frequencies, with only the Raman area that is scattered within about 15 cm⁻¹ of those. Their longitudinal and oblique waves scatter at other frequencies, up to 925 cm⁻¹, and are left out of the lines, the total and the shares."]}, "run_times": {"this_property": ["r²SCAN DFPT Γ-point phonons, permittivity and Born charges with their ground state (18 atoms, 72 k-points, further k-points of its own for the field's response): 89 s on 16 vCPUs (AMD EPYC).", "r²SCAN DFPT Raman tensors and χ⁽²⁾ with their ground state (18 atoms, 36 k-points, further k-points of its own for the field's response): 2.9 min on 16 vCPUs (AMD EPYC).", "Together these used 70 vCPU-minutes."]}}